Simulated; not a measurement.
{"film": "amorphous In–Ga–Zn oxide (In:Ga:Zn = 10:1:1)", "defect": "one added F", "method": "Plane-wave PAW DFT in our DFT code, at the one k-point (¼, ¼, ¼) and at the film's own fixed lattice. r²SCAN found the structures, with the middle of a smooth cutoff at 330 eV in the searches and then at 540 eV. HSE06, DD-PBE0 and HISS are single points at those structures, at 510 eV. DD-PBE0 has 1/ε∞ = 0.25 of exact exchange, by the film's calculated ε∞, and HISS is a double range-separated hybrid. An even number of electrons was relaxed without spin, and then tested for a lower magnetic state in r²SCAN, but not in the hybrids. \"HSE06, relaxed\" is no single point, but has each structure converged again in HSE06. At each charge DFT relaxed starting structures about the site. Where a first round of those gave a form of the wanted sort, with an even number of electrons, a learned potential proposed more. The lowest form of that sort was taken, which needn't be the lowest in the cell. Where hops were searched, it then settled, step by step, into any lower minimum that it reaches with its charge kept, either over less than 0.2 eV or, if that minimum is no hop away, by a way no higher than its lowest hop. The film wasn't annealed about it. Only the ion F⁻ was searched, between the film's atoms or in the place of an O that it pushes out. The first starts lay within about 3.5 Å of the chosen O, and were followed wherever they relaxed to. A hop moves the defect by over 1.5 Å, or changes which anions are bonded to each other. It keeps its charge all the way, and in r²SCAN has a barrier back of at least 0.15 eV. Ways on which the charge leaves for a band weren't aimed at, and don't count. A move of under 2.5 Å counts only if the ion both loses a metal and gains one. Changing places with an O was hardly searched. A hop may only cross the void that it's in, and leaving that can take several times as much, so the lowest doesn't show how mobile it is. A hop's barrier is r²SCAN's highest saddle over the start, with no zero-point energy or correction for images. Where it has several, those within 0.1 eV of that one were tested too, and some lower ones, as where its prefactor is large. Its rate adds the waiting time over any of them that lengthens the wait by a quarter or more in some method. An untested one may still be the slowest. A rate is along that one way, and counts no time in any minimum but the start. A hop's end may fall further. A single hop may be undone, so these aren't the activation energies of diffusion. Rates are from harmonic transition-state theory with quantum modes and no thermal expansion, times Skodje and Truhlar's tunnelling factor for a parabolic barrier. A prefactor is one saddle's rate divided by exp(−barrier/kT), so it includes the zero-point energy, which the barrier leaves out. Every method's rate has r²SCAN's prefactor, in which any other mode within 15 cm⁻¹ of zero counts as 15. A hop is a site's lowest of its sort in r²SCAN, even where the defect would sooner ionise. A site has no value where none of that sort was converged, and may have none where its search suggests a lower one, so those that have one needn't be typical. Nor has it one in a method in which the hop is shallow, with a filled level at its start or a counted saddle over the conduction edge or within 0.3 eV of it. Of a site's hops that end with the same sort of bonds among anions, only the lowest counts, and none does where a lower way was left unjoined. Two sites that lead to one form and hop count once. Each quantity is over the sites that have it in all the methods shown, if there are at least four, and a method that lacks over a fifth of its sites isn't shown. Any groups are by the metals about the defect's anion at the start.", "film's_making": "The film is modelled by 7 cubic, periodic and stoichiometric cells of 177 atoms, with no surface and no hydrogen of their own. A learned potential cooled each from a melt, at 30 K/ps from 1,900 to 700 K, at no pressure. Most compositions were cooled more slowly, but those like this one then tend to crystallise. 1 more of this film's cells was dropped for beginning to crystallise. r²SCAN relaxed the cells to zero pressure, though a cube keeps a shear stress of about 1 GPa, and aged them: it put a vacancy (neutral, and +2) or a proton at each O, or a hydride beside each metal atom, relaxed, undid that and relaxed again, and kept any form that was over 0.04 eV lower with no O–O or metal–metal bond. A wider search can still find lower ones. A sputtered or ALD film isn't made so, and its structure may differ.", "known_errors": {"hops": "At 14 sites of seven such defects in two compositions, r²SCAN's search was repeated with about twice the starts and paths. Two, of F and Cl in an O's place, found lower starts and hadn't ended. Of the others' 14 lowest barriers, eight stayed within 0.05 eV, and six fell, by 3 to 23%, so a lower hop is often missed. Converged again in cells four times as large, in r²SCAN at the lower cutoff, 13 barriers moved by 0.06 eV (root mean square; 4% of their mean), and one of them by about 20%. Another, which moves 26 atoms, didn't converge there. At the same structures, 94 r²SCAN barriers, none of them O₂'s, differed in VASP by 0.05 eV (root mean square; 4% of their mean), and the oxide ion's by 9%. Against the RPA at the same structures, 131 barriers of F, Cl, N₂ and the oxide ion differed by 8% in r²SCAN, 4% in HSE06, 5% in DD-PBE0 and 14% in HISS (root mean squares, over their mean of 1.3 eV). These defects' prefactors weren't tested, and nor was the harmonic approximation."}, "lab_check": {"hops": "We know of no measured barrier or rate that is surely this defect's, so these values are unchecked."}, "density_g/cm³": 6.57, "sites": "14 in 7 cells, each an O that was chosen at random, apart from its cell's others", "of_which_are_in_a_lower_form_of_their_cell,_to_which_the_defect_led,_and_needn't_be_typical": 2, "sites_at_which_a_hop_was_found,_by_charge": {"−1": 14}, "the barrier of the lowest hop found at charge −1 (F moves to another place), in eV": {"sites": 10, "mean": {"r²SCAN": 1.12, "HSE06": 1.16, "DD-PBE0": 1.16, "HISS": 1.24, "HSE06, relaxed": 1.16}, "standard_deviation": {"r²SCAN": 0.49, "HSE06": 0.51, "DD-PBE0": 0.51, "HISS": 0.54, "HSE06, relaxed": 0.51}, "least": {"r²SCAN": 0.57, "HSE06": 0.56, "DD-PBE0": 0.56, "HISS": 0.54, "HSE06, relaxed": 0.6}, "most": {"r²SCAN": 2.2, "HSE06": 2.23, "DD-PBE0": 2.23, "HISS": 2.34, "HSE06, relaxed": 2.23}, "HSE06's_mean_by_the_metals": {"In2Zn": "1.00 at 3 sites", "In3": "1.42 at 3 sites"}, "note": "Those that have it needn't be typical."}, "log10 of the rate per second of the lowest hop found at charge −1 (F moves to another place), at 100 °C": {"sites": 10, "mean": {"r²SCAN": -2.2, "HSE06": -2.7, "DD-PBE0": -2.7, "HISS": -3.7, "HSE06, relaxed": -2.6}, "standard_deviation": {"r²SCAN": 7.0, "HSE06": 7.0, "DD-PBE0": 7.0, "HISS": 7.4, "HSE06, relaxed": 7.1}}, "log10 of the rate per second of the lowest hop found at charge −1 (F moves to another place), at 250 °C": {"sites": 10, "mean": {"r²SCAN": 2.1, "HSE06": 1.8, "DD-PBE0": 1.8, "HISS": 1.1, "HSE06, relaxed": 1.8}, "standard_deviation": {"r²SCAN": 5.1, "HSE06": 5.1, "DD-PBE0": 5.1, "HISS": 5.4, "HSE06, relaxed": 5.1}}, "log10 of the rate per second of the lowest hop found at charge −1 (F moves to another place), at 400 °C": {"sites": 10, "mean": {"r²SCAN": 4.5, "HSE06": 4.3, "DD-PBE0": 4.3, "HISS": 3.7, "HSE06, relaxed": 4.3}, "standard_deviation": {"r²SCAN": 4.1, "HSE06": 4.1, "DD-PBE0": 4.0, "HISS": 4.3, "HSE06, relaxed": 4.1}}}